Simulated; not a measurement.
{"reaction": "Ti(C2H5)Cl3 + Zn(C2H5)2 → Ti(C2H5)2Cl2 + Zn(C2H5)Cl", "what": "Exchange of ligands in the gas: Cl on Ti changes places with C2H5 on the Zn of Zn(C2H5)2.", "about": "One reaction of two uncharged molecules in the gas. The first is a precursor for atomic layer or chemical vapour deposition, a fragment of one or the product of its earlier exchanges, and the other a co-reactant, etchant, by-product or radical that it may meet. Such reactions run where doses overlap, and are only analogues of those on a surface. The reaction was listed by rule, so the same pair may react faster in another way, and its molecules may never have been made. Each is taken as a monomer, though some, such as BH3 and many of Al's, dimerise. Formulas show which atoms are joined, and no multiple bonds.", "method": {"program": "PySCF 2.15.1, in Gaussian basis sets with density fitting. Elements beyond Kr have scalar-relativistic core potentials, and lighter ones no relativity.", "search": "The learned potential OrbMol-v2 searched each molecule's shapes, conformers and spins. It sought the path from random guesses with the bonds half made, and by drawing the free molecules together, and followed each saddle down on both sides. Isomers of one complex are taken to interconvert freely.", "structures": "The lowest few forms of each molecule and the lowest path's saddles were relaxed in ωB97X-D3(BJ), in def2-TZVP with def2-SVP on C and H. So were that path's intermediates, and the reactants' complex and the deepest one where the potential binds them by over 34 kJ/mol, in one whole spin. That functional also gave the harmonic vibrations (by finite differences), the dipoles, the Mayer bond orders and the Hirshfeld charges, whose free atoms are spherical, spin-restricted Hartree–Fock ones.", "energies": "Single points on those structures in def2-TZVPD, with no counterpoise correction. ωB97M-V is the main method, and each molecule has the spin that is lowest in it. Open shells are unrestricted, and so is a singlet saddle, pair's complex or molecule with a partly filled d shell, where ωB97X-D3(BJ) finds that lower. Those states were tested for stability only in that functional, from which the others start. The d⁰ molecules of Cr, Ru and Os were tested too, unless a doubt says otherwise, but are taken as open shells only where all four functionals prefer that by 8 kJ/mol or more, since exact exchange favours it. Other singlet molecules are restricted and untested. r²SCAN has no exact exchange, and usually puts barriers too low. Spin–orbit coupling is left out, but for the levels of free O, OH and halogen atoms, which are from separate first-order PBE0 runs in our DFT code.", "CCSD(T)": "On restricted Hartree–Fock orbitals with a frozen core, in def2-TZVPP, plus MP2's change on going to def2-QZVPP. It isn't extrapolated to a complete basis. Transition metals' outer s and p shells, and the d shells of Ga to Br and In to I, are correlated in these valence bases with no counterpoise correction, which overbinds their saddles and complexes (by up to 26 kJ/mol, or 39%, in a few tests in MP2).", "thermal_terms": "Ideal gases at 1 bar, of rigid rotors with unscaled harmonic vibrations, each in one conformer. The entropy of modes under about 100 cm⁻¹ is damped by Grimme's formula. All the methods share these terms.", "rates": "Transition-state theory from the free reactants over each saddle, with Eckart's tunnelling. That is in series with their meeting, as hard spheres 5 Å across, and with the products' parting, by detailed balance with such a meeting (or for a single product, with its falling apart at kT/h). They're forward rates, in the limit of high pressure, with any complex in a steady state. An error of 10 kJ/mol changes one eightfold at 300 °C. The shared entropies' error can be tenfold too, and isn't in the spread."}, "known_errors": ["Against measurements on small molecules, ωB97M-V missed three of our five marks. Its reaction enthalpies are off by 7 kJ/mol on average (8%) in 27 cases with no transition metal, which passed, and by 20 (24%) in 14 with one, which missed. Its 16 rates of abstraction are off threefold on average, which passed. Its 12 other rates are off twentyfold, and their changes between like cases by 106%, which missed. The worst are its only two of transition metals: Ti(NMe2)4 with NH3 is ten million times too slow, for no known reason, and Fe(CO)4 with H2, which changes spin, 20,000 times too fast. Its 20 activation energies are off by 7 kJ/mol (42%), which missed. In that order CCSD(T), which lacks that Ti case, is off by 6%, 16%, elevenfold, eightfold and 21%. Four more cases have no calculated rate. Nearly all the rates are of silanes and germanes, and none is of Mo, W, Ru, Rh or Ir, nor of an exchange between centres, a silylation, an addition to an oxo or a transfer of O.", "In 47 random cases with a rate, most of them small, a separate search from other random starts gave one over ten times higher in 1 (2%), by 300,000 times, and over ten times lower in 2.", "DFT refines only the potential's lowest saddle for a stage, unless that fails. "], "molecules": {"Ti(C2H5)Cl3": {"spin": "singlet", "reacting_bonds": ["Ti–Cl 2.18 Å, order 1.15"], "dipole_D": 2.26, "symmetry_number": 1}, "Zn(C2H5)2": {"spin": "singlet", "reacting_bonds": ["Zn–C 1.96 Å, order 0.97"], "charges_e": ["Zn +0.48"], "dipole_D": 0.13, "symmetry_number": 2}, "Ti(C2H5)2Cl2": {"spin": "singlet", "reacting_bonds": ["Ti–C 2.03 Å, order 1.11"], "dipole_D": 2.42, "symmetry_number": 2}, "Zn(C2H5)Cl": {"spin": "singlet", "reacting_bonds": ["Zn–Cl 2.11 Å, order 1.02"], "charges_e": ["Zn +0.50"], "dipole_D": 2.61, "symmetry_number": 1}}, "reaction_enthalpy_at_298_K_kJ_mol": {"ωB97M-V": 4.5, "PW6B95-D3(BJ)": 8.2, "PBE0-D3(BJ)": 8.1, "r²SCAN-D4": 13.8, "CCSD(T)": 14.0, "range": "9.5 kJ/mol, 98% of their mean size", "signs": "agree"}, "of_which_zero_point_kJ_mol": -2.3, "reaction_entropy_at_298_K_J_mol_K": -5.5, "ωB97M-V_reaction_free_energy_at_1_bar_kJ_mol": {"100 °C": 6.7, "200 °C": 7.4, "300 °C": 8.2, "400 °C": 8.9}, "paths": [{"whole_spin": "singlet", "tries": 208, "path": "The lowest found. A lower one may exist.", "stages": [{"saddle_between": "the reactants' complex and the products' complex, by descents in DFT", "imaginary_mode_cm-1": "27i", "enthalpy_over_the_free_reactants_at_298_K_kJ_mol": {"ωB97M-V": 1.1, "PW6B95-D3(BJ)": -6.0, "PBE0-D3(BJ)": -3.7, "r²SCAN-D4": -2.7, "range": "7.1 kJ/mol, of values near zero", "signs": "too near zero to tell"}, "of_which_zero_point_kJ_mol": 6.4, "entropy_at_298_K_J_mol_K": -210.8, "parting": ["Ti–Cl 2.35 Å, order 0.78", "Zn–C 2.05 Å, order 0.62"], "forming": ["Ti–C 2.46 Å, order 0.49", "Zn–Cl 2.48 Å, order 0.35"], "other_bonds_between_the_two": ["Ti–Zn 2.80 Å, order 0.17"], "charge_on_the_first_reactants_atoms_e": -0.15, "structure_Å": "Ti 0.00 0.00 0.00; C -0.80 0.40 -1.84; H -0.25 1.31 -2.14; H -0.48 -0.43 -2.48; C -2.31 0.60 -1.85; H -2.66 0.93 -2.84; H -2.84 -0.33 -1.61; H -2.62 1.37 -1.12; Cl -0.35 2.11 0.61; Cl -1.02 -2.10 -0.24; Cl 2.13 -0.29 -0.39; Zn -2.20 -0.83 1.53; C -0.37 -0.50 2.38; H 0.69 -0.47 2.05; H -0.44 -1.54 2.75; C -0.55 0.48 3.54; H -0.46 1.52 3.21; H -1.55 0.37 4.00; H 0.19 0.31 4.34; C -4.14 -0.95 1.73; H -4.51 -0.01 2.19; H -4.33 -1.74 2.47; C -4.90 -1.25 0.43; H -4.82 -0.42 -0.29; H -5.98 -1.40 0.62; H -4.52 -2.15 -0.07"}], "lowest_complexes_found": [{"what": "the products' complex", "enthalpy_over_the_free_reactants_at_298_K_kJ_mol": {"ωB97M-V": -50.6, "PW6B95-D3(BJ)": -48.6, "PBE0-D3(BJ)": -46.0, "r²SCAN-D4": -37.6, "range": "13.0 kJ/mol, 28% of their mean size", "signs": "agree"}, "entropy_at_298_K_J_mol_K": -180.4, "parting": ["Ti–Cl 2.48 Å, order 0.58", "Zn–C 4.59 Å, order 0.00"], "forming": ["Ti–C 2.04 Å, order 1.14", "Zn–Cl 2.32 Å, order 0.50"], "other_bonds_between_the_two": ["Cl–Zn 2.29 Å, order 0.55"], "charge_on_the_first_reactants_atoms_e": -0.19}, {"what": "the reactants' complex", "enthalpy_over_the_free_reactants_at_298_K_kJ_mol": {"ωB97M-V": -3.4, "PW6B95-D3(BJ)": -13.2, "PBE0-D3(BJ)": -6.3, "r²SCAN-D4": -4.3, "range": "9.8 kJ/mol, of values near zero", "signs": "agree"}, "entropy_at_298_K_J_mol_K": -199.1, "parting": ["Ti–Cl 2.32 Å, order 0.87", "Zn–C 2.06 Å, order 0.61"], "forming": ["Ti–C 2.38 Å, order 0.49", "Zn–Cl 2.61 Å, order 0.25"], "other_bonds_between_the_two": ["Ti–Zn 2.74 Å, order 0.16", "Cl–Zn 2.79 Å, order 0.14"], "charge_on_the_first_reactants_atoms_e": -0.13}]}], "rates": {"°C": [100, 200, 300, 400], "log10_rate_constant_cm3_per_molecule_and_s": {"ωB97M-V": [-17.6, -17.4, -17.3, -17.1], "PW6B95-D3(BJ)": [-16.6, -16.6, -16.6, -16.6], "PBE0-D3(BJ)": [-16.9, -16.9, -16.8, -16.8], "r²SCAN-D4": [-17.1, -17.0, -16.9, -16.8], "range": [1.0, 0.8, 0.7, 0.5]}, "ωB97M-V_log10_chance_per_collision": [-8.0, -7.9, -7.8, -7.7], "ωB97M-V_limited_at_300_°C_by": "a saddle", "ωB97M-V_tunnelling_factor_at_the_highest_saddle": [1.0, 1.0, 1.0, 1.0]}, "doubts": ["Some of these results are doubtful; see the notes after them."], "notes_on_the_results": {"doubts": ["DFT didn't confirm the potential's lowest saddle for a stage of the singlet path, so the one given is from its next, which was up to 39 kJ/mol higher.", "Its highest saddle lies below the free reactants in electronic energy, where transition-state theory overstates the rate. No barrier was sought on the way into the complex before it."]}, "run_times": ["search over shapes, conformers and spins, with the learned potential OrbMol-v2, 4 runs (9 to 17 atoms): 19 to 63 s each on 4 vCPUs (AMD EPYC, Intel Xeon).", "ωB97X-D3(BJ) relaxations and vibrations, and single points in four functionals, in PySCF, 3 runs (11 to 17 atoms): 303 to 669 s each on 8 vCPUs (AMD EPYC).", "ωB97X-D3(BJ) relaxations and vibrations, and single points in four functionals, in PySCF (9 atoms): 205 s on 4 vCPUs (AMD EPYC).", "search for a reaction's path, with the learned potential OrbMol-v2, 2 runs (26 atoms): 1,301 to 1,447 s each on 16 vCPUs (AMD EPYC).", "ωB97X-D3(BJ) saddle search and vibrations, and single points in four functionals, in PySCF (26 atoms): 15,733 s on 16 vCPUs (AMD EPYC).", "ωB97X-D3(BJ) descents from a saddle, in PySCF (26 atoms): 5,703 s on 16 vCPUs (Intel Xeon).", "ωB97X-D3(BJ) relaxation of a complex, its vibrations, and single points in four functionals, in PySCF, 2 runs (26 atoms): 3,981 to 4,715 s each on 16 vCPUs (AMD EPYC).", "CCSD(T) in a triple-zeta basis, and MP2 in that and a quadruple-zeta one, in PySCF, 2 runs (11 to 15 atoms): 828 to 1,568 s each on 16 vCPUs (AMD EPYC).", "CCSD(T) in a triple-zeta basis, and MP2 in that and a quadruple-zeta one, in PySCF (17 atoms): 6,049 s on 32 vCPUs (AMD EPYC).", "CCSD(T) in a triple-zeta basis, and MP2 in that and a quadruple-zeta one, in PySCF (9 atoms): 350 s on 8 vCPUs (AMD EPYC)."]}